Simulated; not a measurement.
{"material": "P4/mmm FePt(100) on P-4m2 HgCdTe₂(100) [zincblende (110)]", "family": "metals on semiconductors and insulators", "design": {"substrate": "HgCdTe2", "film": "FePt", "fit": 1}, "method": "One abrupt interface between two stoichiometric slabs in vacuum, at 0 K, with the film strained to the substrate. Indices are on the axes of each space group's standard setting. Each crystal was relaxed beforehand in r²SCAN+rVV10 in VASP. The learned potential PET-MAD ranked its faces and endings, and with D3 chose the arrangement, and but for magnetic metals and some other magnets set the film's thinning and inner displacements and each slab's far face, which DFT holds as they are. r²SCAN+rVV10 in our DFT code (PAW, 480 eV, dipole correction) relaxed up to 6 Å on each side of the interface, and the same atoms of each slab alone, for up to three pairs of endings. The values are those of the pair with the highest work of separation less the cost of its two cuts, which is the potential's less what the bare slabs gain in DFT. Band edges are those of the unstrained bulk crystals in HSE06, plus any spin–orbit shift from r²SCAN in VASP, lined up by the atoms' potentials in each slab's middle, and followed to the interface along any field there.", "check_against_measurements": {"summary": "The barriers were compared with published measurements on 249 pairs, whatever face was measured and with a pair's two barriers related by its measured gap, and were 0.45 eV off for electrons and 0.53 for holes (root mean square), with the largest misses on wide gaps. Their differences between two substrates under one metal beat predicting none, though for electrons only narrowly without the gaps of over 5 eV, but those between two metals on one substrate didn't: they were 0.44 eV off against 0.38, though 70% of those measured at 0.2 eV or more had the right sign. The works were compared with those of 62 pairs, mostly from liquid drops on ceramics or glass and then raised by 28% (the median by which the solid metals' calculated surface energies exceed their liquids' measured surface tensions), and were 0.76 J/m² too high on average, most of all on nitrides, SiC and diamond, and their differences were worse than predicting none (1.04 against 0.54 J/m²). The dipole is unchecked. Where two metals' barriers were calculated to differ by 0.65 eV or more, the measured difference was typically a third of that, so a ranking of metals is the calculation's, and may not hold in real contacts. The 25 electron barriers that were calculated at 0.6 eV or less, with 1.5 eV or more for holes, were 0.5 eV too low on average. About a fifth of the library was added after this comparison: most of its magnets, ordered alloys and semimetals, every crystal of over 24 atoms, and those with Pr, Nd or a noble gas. Eleven electron barriers with those metals, seven of them Cr's, were then 0.77 eV off, or 0.43 without Cr on BN, which was 2.2 eV too low. Three more were stopped unfinished.", "properties": {"electron barrier": {"bar": "missed, with an error in a change of substrate of 0.63 eV, against a bar of 0.40 and 1.31 for predicting no change", "least_change_taken_as_resolved": "0.65 eV"}, "hole barrier": {"bar": "missed, with an error in a change of substrate of 0.80 eV, against a bar of 0.40 and 1.71 for predicting no change", "least_change_taken_as_resolved": "0.8 eV"}}, "failed": {"a barrier's change between two metals on one substrate": "an error of 0.44 eV, against a bar of 0.40 and 0.38 for predicting no change", "work of separation": "an error in a change of 1.04 J/m², against a bar of 0.45 and 0.54 for predicting no change"}}, "known_limit": "Against measurements of liquid metals on crystals with a gap, this method's works of separation did worse than predicting no change. They are those of ideal, clean faces, and can be many times the measured ones, above all on diamond, SiC and nitrides.", "warnings": ["Spin–orbit coupling may close or invert HgCdTe₂'s gap, which these edges don't allow for, so they may be out by a few tenths of an eV.", "Under this face, HgCdTe₂'s ordered cell has planes with unlike shares of Hg and Cd, where a random alloy's are alike. So its bare levels and the values belong to this ordering and ending, and needn't be the alloy's.", "HgCdTe₂ is a small ordered cell, which stands for a crystal whose mixed atoms are usually disordered. Its gap and band edges may differ from a random one's by a few tenths of an eV.", "Nothing tests how far the two crystals would react in time, or whether this interface could be grown. Other faces, endings or oxygen contents can give very different values."], "caution": "Some of these results are doubtful; see the notes after them.", "substrate": {"formula": "HgCdTe2", "space_group": "P-4m2", "lattice_lengths_A": [4.609, 4.609, 6.555], "face": "(100)", "cells_in_the_ending": 1, "outer_planes_before_relaxing": "CdTe, HgTe at 2.3 Å", "on_the_relaxed_bare_face": "each element's outermost atom lies at a depth of 0.0 Å for Te, 0.8 Å for Cd and 2.4 Å for Hg", "hse06_gap_eV": 0.43, "r2scan_rvv10_gap_without_spin_orbit_coupling_eV": 0.29, "spin_orbit_coupling_included": true, "bare_ionisation_energy_eV": 5.1, "bare_electron_affinity_eV": 4.67}, "film": {"formula": "FePt", "space_group": "P4/mmm", "lattice_lengths_A": [2.727, 2.727, 3.709], "face": "(100)", "cells_in_the_ending": 1, "outer_planes_before_relaxing": "Pt, Fe at 1.4 Å, Pt at 2.7 Å", "on_the_relaxed_bare_face": "each element's outermost atom lies at a depth of 0.0 Å for Pt and 1.3 Å for Fe", "note": "The lattice lengths are the unstrained crystal's, and the bare levels the strained film's.", "bare_work_function_eV": 4.78}, "fit": "3 cells of FePt(100) on 1 of HgCdTe₂(100), with [011] along [010], in 30.2 Å² and 50 atoms; the film is strained by +1.7% and −2.1% in the plane and +0.2% along its normal", "values": {"electron_barrier_eV": -0.32, "hole_barrier_eV": 0.76, "work_of_separation_J_per_m2": 1.99, "shortest_distance_across_A": 2.66, "interface_dipole_eV": 0.44}, "standard_errors": {"work_of_separation_J_per_m2": 0.02, "electron_barrier_eV": 0.33, "hole_barrier_eV": 0.33, "interface_dipole_eV": 0.34, "shortest_distance_across_A": 0.01}, "definitions": {"electron_barrier_eV": "The substrate's conduction edge less the Fermi level.", "hole_barrier_eV": "The Fermi level less the substrate's valence edge.", "work_of_separation_J_per_m2": "The energy to part the interface into two relaxed slabs, with the film still strained.", "shortest_distance_across_A": "The shortest distance between an atom of the substrate and one of the film.", "interface_dipole_eV": "How far joining raises the film's levels against the substrate's, from where a common vacuum level puts them.", "standard_errors": "Rough allowances for tied endings, a field in a slab, charge in r²SCAN's bands or a semimetal's gap on the k-mesh. They aren't statistical, and leave out the method's own error."}, "search": ["the learned potential PET-MAD, with D3's dispersion, relaxed 32 placings of 4 pairs of endings, and has a work of separation of 2.09 J/m² for this one", "HgCdTe₂ ends, before relaxing and in one cell of its face, in CdTe, HgTe at 2.3 Å", "FePt ends, before relaxing and in one cell of its face, in Pt, Fe at 1.4 Å, Pt at 2.7 Å", "HgCdTe₂'s indices are on its ordered cell's axes, and its (100) is the (110) face of its parent zincblende", "FePt's (100) is (110) on the fcc-like axes that are often used for it", "the potential has no spin, and was given Cr in place of Fe", "in the search, ferromagnetic FePt kept its bulk's structure throughout"], "other_endings": ["in the same DFT with HgCdTe₂ ending in HgTe, CdTe at 2.3 Å, which ranks 0.03 J/m² behind: electron barrier −0.22 eV, hole barrier 0.66 eV, dipole +0.23 eV and work of separation 1.96 J/m², with a bare ionisation energy of 5.20 eV for HgCdTe₂ and Pt–Te nearest across (its joined cell's furthest atom, of Hg, moved 0.99 Å; less sure, for charge in r²SCAN's own bands and a negative barrier)", "in the same DFT with HgCdTe₂ ending in HgTe, CdTe at 2.3 Å and FePt ending in Fe, Pt at 1.4 Å, Fe at 2.7 Å, which ranks 0.45 J/m² behind: electron barrier −0.44 eV, hole barrier 0.87 eV, dipole −0.35 eV and work of separation 1.23 J/m², with a bare ionisation energy of 5.20 eV for HgCdTe₂, a bare work function of 3.99 eV for FePt and Fe–Hg nearest across (its joined cell's furthest atom, of Te, moved 1.37 Å; less sure, for charge in r²SCAN's own bands, a negative barrier and a rearranged joined cell)", "another pair of endings ties with the first, in this ranking or in the potential's alone, so its values could have come first"], "bonding": "shortest distance across 2.66 Å (Pt–Te, the film's atom first); contacts within 1.17 times their covalent radii and 0.7 Å of both atoms' shortest: Pt–Te 13.2 per nm² at 2.66–2.89 Å, Pt–Cd 13.2 per nm² at 2.74–2.96 Å, Fe–Cd 3.3 per nm² at 2.92 Å, Fe–Te 3.3 per nm² at 3.09 Å", "structure": {"cell_A": [[4.609, 0.0, 0.0], [0.0, 6.555, 0.0], [0.0, 0.0, 50.4]], "symbols": "Hg Te Cd Te Hg Te Cd Te Hg Te Cd Te Hg Te Cd Te Hg Te Cd Te Fe Pt Fe Pt Fe Pt Fe Pt Fe Pt Fe Pt Fe Pt Fe Pt Fe Pt Fe Pt Fe Pt Fe Pt Fe Pt Fe Pt Fe Pt", "substrate_atoms": 20, "positions_from_the_learned_potential_A": [[4.61, 6.11, 8.43], [2.3, 4.78, 7.63], [2.31, 3.36, 10.07], [0.0, 1.7, 10.17], [0.0, 0.0, 12.45], [2.3, 4.91, 12.45], [2.3, 3.28, 14.76], [0.0, 1.65, 14.76], [0.0, 0.0, 17.06], [2.3, 4.91, 17.06], [2.3, 3.28, 19.37], [0.0, 1.65, 19.37], [0.0, 0.0, 21.67], [2.3, 4.91, 21.67], [2.3, 3.28, 23.98], [0.0, 1.65, 23.98], [0.03, 6.46, 26.13], [2.34, 4.86, 26.32], [2.01, 3.86, 28.86], [0.23, 1.24, 28.84], [0.44, 1.6, 42.77], [2.75, 1.6, 41.4], [0.44, 1.6, 40.03], [2.75, 1.6, 38.67], [0.44, 1.6, 37.3], [2.75, 1.6, 35.93], [0.44, 1.6, 34.57], [2.75, 1.6, 33.2], [0.44, 1.6, 31.83], [2.75, 1.6, 30.47], [1.98, 3.78, 42.77], [4.28, 3.78, 41.4], [1.98, 3.78, 40.03], [4.28, 3.78, 38.67], [1.98, 3.78, 37.3], [4.28, 3.78, 35.93], [1.98, 3.78, 34.57], [4.28, 3.78, 33.2], [1.98, 3.78, 31.83], [4.28, 3.78, 30.47], [3.51, 5.97, 42.77], [1.21, 5.97, 41.4], [3.51, 5.97, 40.03], [1.21, 5.97, 38.67], [3.51, 5.97, 37.3], [1.21, 5.97, 35.93], [3.51, 5.97, 34.57], [1.21, 5.97, 33.2], [3.51, 5.97, 31.83], [1.21, 5.97, 30.47]], "relaxed_positions_A": [[4.61, 6.11, 8.43], [2.3, 4.78, 7.63], [2.31, 3.36, 10.07], [0.0, 1.7, 10.17], [0.0, 0.0, 12.45], [2.3, 4.91, 12.45], [2.3, 3.28, 14.76], [0.0, 1.65, 14.76], [0.0, 0.0, 17.06], [2.3, 4.91, 17.06], [2.3, 3.28, 19.37], [0.0, 1.65, 19.37], [0.0, 0.0, 21.67], [2.3, 4.91, 21.67], [2.3, 3.28, 23.98], [0.0, 1.65, 23.98], [0.04, 6.56, 26.26], [2.36, 4.9, 26.28], [2.13, 4.02, 28.92], [0.27, 1.33, 28.86], [0.43, 1.56, 42.76], [2.73, 1.56, 41.39], [0.43, 1.56, 40.02], [2.73, 1.56, 38.66], [0.43, 1.56, 37.29], [2.73, 1.56, 35.92], [0.42, 1.55, 34.59], [2.72, 1.55, 33.21], [0.4, 1.55, 31.94], [2.68, 1.55, 30.46], [1.96, 3.74, 42.76], [4.27, 3.74, 41.39], [1.96, 3.74, 40.02], [4.27, 3.74, 38.66], [1.96, 3.74, 37.29], [4.27, 3.74, 35.92], [1.97, 3.73, 34.6], [4.26, 3.75, 33.22], [2.02, 3.79, 31.83], [4.37, 3.64, 30.47], [3.5, 5.93, 42.76], [1.19, 5.93, 41.39], [3.5, 5.93, 40.02], [1.19, 5.93, 38.66], [3.5, 5.93, 37.29], [1.19, 5.93, 35.92], [3.49, 5.93, 34.58], [1.2, 5.9, 33.23], [3.43, 5.85, 31.76], [1.08, 5.97, 30.53]], "largest_force_eV_per_A": 0.018}, "notes_on_the_results": {"warnings": ["The Fermi level has reached r²SCAN's own conduction band, whose carriers hold it back, so the barriers are less sure. The edges are read just behind the relaxed atoms.", "A negative barrier's size isn't reliable, since the edges were corrected after the charge had settled, and the k-mesh misses the band's extremum. It means that there is little or no barrier, and that the other is about the gap."]}, "run_times": ["structure search with the learned potential PET-MAD and D3 (50 atoms): 131 s on 16 vCPUs (AMD EPYC).", "r²SCAN+rVV10 potentials and edges of a bulk crystal in our DFT code (4 atoms): 4 s on 16 vCPUs (AMD EPYC).", "HSE06 band edges of a bulk crystal in our DFT code (4 atoms): 8 s on 16 vCPUs (AMD EPYC).", "r²SCAN+rVV10 relaxation of a slab in our DFT code, 7 runs (20 to 50 atoms): 32 to 999 s each on 16 vCPUs (AMD EPYC, Intel Xeon).", "r²SCAN+rVV10 single point of a slab in our DFT code, 7 runs (20 to 50 atoms): 49 to 492 s each on 16 vCPUs (AMD EPYC, Intel Xeon)."]}